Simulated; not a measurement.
{"series": "Diffusion of Ta in place of Al, with one Al vacancy, along grain boundaries of CuAl2 (θ phase)", "what_changes": "the boundary", "about": "These values are gathered from the members' own records, and the series may have further members that aren't given here. A pair of members is compared in the methods that have both. The methods disagree on it if two put it in opposite orders, each by more than any stated margin, and it's otherwise too close to tell if one is within that margin. Signs are counted likewise. A percentage is null where the mean size is within the margin. Agreement between methods doesn't show that they're right.", "quantities": [{"quantity": "migration barrier in the easiest direction, in eV", "methods_and_checks": ["r²SCAN forms and saddles in the DFT code, from a learned potential's search, with the other methods as single points on those structures, scaled to their own lattices. They're at 0 K, with one defect in a small periodic cell. Each migration barrier counts from the lowest state in its own cell, so a boundary that binds the mover can have a higher one than the crystal and still carry more. A migration barrier leaves out the cost of forming the defect. Antisites weren't sought beside a guest, while one of the host's own defects stands for any small group that was found with that atom less or more. Too few measurements could be compared to pass or fail our migration barriers in conducting compounds. The mean error of r²SCAN was 1.56 eV for 3 loosely measured activation energies of guests in films of TiN (205% of their size, with all of ours too high). Such measurements disagree widely, and a film may have open gaps between its grains."], "members": [{"member": "(112)[1-10] symmetric tilt boundary", "note": "At the boundary its lowest form is Cu on Al and an empty site of Cu, which in r²SCAN is 0.80 eV under the lowest listed one with no antisite. For Ta in place of Al, with one Al vacancy, at the boundary: its lowest form has an atom on another element's site, and might come apart. Such forms weren't sought systematically, so other cells may have one that was missed. In r²SCAN, at the relaxations' settings, it lies 0.46 eV under the lowest relaxed form with none, from which its barriers would be that much lower. At the boundary a lone Al vacancy's lowest form has antisites in r²SCAN. Those weren't sought systematically beside the guest, so the pair may be only metastable, and its values don't compare with that vacancy's.", "r²SCAN": 1.89, "PBEsol": 1.92, "RPBE": 1.7}, {"member": "Σ5 (310)[001] symmetric tilt boundary", "note": "For Ta in place of Al, with one Al vacancy, at the boundary: in this narrow cell it can travel through its periodic image, by a closed row of displaced atoms or by leaving a part of itself behind, which is no lone defect's route. Such forms, and the hops whose proposed paths do so, were set aside. ", "r²SCAN": 1.84, "PBEsol": 1.65, "RPBE": 1.61}, {"member": "(211) twin boundary", "note": "At the boundary a lone Al vacancy's lowest form has antisites in r²SCAN. Those weren't sought systematically beside the guest, so the pair may be only metastable, and its values don't compare with that vacancy's.", "r²SCAN": 1.56, "PBEsol": 1.45, "RPBE": 1.35}], "agreement": {"margin": 0.05, "all methods": {"on_each_member's_sign": {"agree": 3, "disagree": 0}, "on_each_pair's_order": {"agree": 2, "disagree": 0, "too_close_to_tell": 1}}, "PBEsol against r²SCAN": {"on_each_member's_sign": {"agree": 3, "disagree": 0}, "on_each_pair's_order": {"agree": 2, "disagree": 0, "too_close_to_tell": 1}, "mean_difference": -0.09, "mean_absolute_difference_as_percent_of_the_mean_size": 6.2, "mean_absolute_difference_in_changes_between_members_as_percent_of_their_mean_size": 66.7}, "RPBE against r²SCAN": {"on_each_member's_sign": {"agree": 3, "disagree": 0}, "on_each_pair's_order": {"agree": 2, "disagree": 0, "too_close_to_tell": 1}, "mean_difference": -0.21, "mean_absolute_difference_as_percent_of_the_mean_size": 11.9, "mean_absolute_difference_in_changes_between_members_as_percent_of_their_mean_size": 12.1}}}, {"quantity": "segregation energy of the lowest state, in eV (negative where it's bound)", "methods_and_checks": ["r²SCAN forms and saddles in the DFT code, from a learned potential's search, with the other methods as single points on those structures, scaled to their own lattices. They're at 0 K, with one defect in a small periodic cell. Each migration barrier counts from the lowest state in its own cell, so a boundary that binds the mover can have a higher one than the crystal and still carry more. A migration barrier leaves out the cost of forming the defect. Antisites weren't sought beside a guest, while one of the host's own defects stands for any small group that was found with that atom less or more. Too few measurements could be compared to pass or fail our migration barriers in conducting compounds. The mean error of r²SCAN was 1.56 eV for 3 loosely measured activation energies of guests in films of TiN (205% of their size, with all of ours too high). Such measurements disagree widely, and a film may have open gaps between its grains. "], "members": [{"member": "(112)[1-10] symmetric tilt boundary", "note": "At the boundary its lowest form is Cu on Al and an empty site of Cu, which in r²SCAN is 0.80 eV under the lowest listed one with no antisite. For Ta in place of Al, with one Al vacancy, at the boundary: its lowest form has an atom on another element's site, and might come apart. Such forms weren't sought systematically, so other cells may have one that was missed. In r²SCAN, at the relaxations' settings, it lies 0.46 eV under the lowest relaxed form with none, from which its barriers would be that much lower. At the boundary a lone Al vacancy's lowest form has antisites in r²SCAN. Those weren't sought systematically beside the guest, so the pair may be only metastable, and its values don't compare with that vacancy's.", "r²SCAN": -0.61, "PBEsol": -0.79, "RPBE": -0.7}, {"member": "Σ5 (310)[001] symmetric tilt boundary", "note": "For Ta in place of Al, with one Al vacancy, at the boundary: in this narrow cell it can travel through its periodic image, by a closed row of displaced atoms or by leaving a part of itself behind, which is no lone defect's route. Such forms, and the hops whose proposed paths do so, were set aside. ", "r²SCAN": -0.61, "PBEsol": -0.63, "RPBE": -0.66}, {"member": "(211) twin boundary", "note": "At the boundary a lone Al vacancy's lowest form has antisites in r²SCAN. Those weren't sought systematically beside the guest, so the pair may be only metastable, and its values don't compare with that vacancy's.", "r²SCAN": -0.47, "PBEsol": -0.5, "RPBE": -0.55}], "agreement": {"margin": 0.05, "all methods": {"on_each_member's_sign": {"agree": 3, "disagree": 0}, "on_each_pair's_order": {"agree": 2, "disagree": 0, "too_close_to_tell": 1}}, "PBEsol against r²SCAN": {"on_each_member's_sign": {"agree": 3, "disagree": 0}, "on_each_pair's_order": {"agree": 2, "disagree": 0, "too_close_to_tell": 1}, "mean_difference": -0.0767, "mean_absolute_difference_as_percent_of_the_mean_size": 13.6, "mean_absolute_difference_in_changes_between_members_as_percent_of_their_mean_size": 114.3}, "RPBE against r²SCAN": {"on_each_member's_sign": {"agree": 3, "disagree": 0}, "on_each_pair's_order": {"agree": 2, "disagree": 0, "too_close_to_tell": 1}, "mean_difference": -0.0733, "mean_absolute_difference_as_percent_of_the_mean_size": 13.0, "mean_absolute_difference_in_changes_between_members_as_percent_of_their_mean_size": 28.6}}}, {"quantity": "migration barrier in the easiest direction less the perfect crystal's, in eV", "methods_and_checks": ["r²SCAN forms and saddles in the DFT code, from a learned potential's search, with the other methods as single points on those structures, scaled to their own lattices. They're at 0 K, with one defect in a small periodic cell. Each migration barrier counts from the lowest state in its own cell, so a boundary that binds the mover can have a higher one than the crystal and still carry more. A migration barrier leaves out the cost of forming the defect. Antisites weren't sought beside a guest, while one of the host's own defects stands for any small group that was found with that atom less or more. Too few measurements could be compared to pass or fail our migration barriers in conducting compounds. The mean error of r²SCAN was 1.56 eV for 3 loosely measured activation energies of guests in films of TiN (205% of their size, with all of ours too high). Such measurements disagree widely, and a film may have open gaps between its grains."], "members": [{"member": "(112)[1-10] symmetric tilt boundary", "note": "At the boundary its lowest form is Cu on Al and an empty site of Cu, which in r²SCAN is 0.80 eV under the lowest listed one with no antisite. For Ta in place of Al, with one Al vacancy, at the boundary: its lowest form has an atom on another element's site, and might come apart. Such forms weren't sought systematically, so other cells may have one that was missed. In r²SCAN, at the relaxations' settings, it lies 0.46 eV under the lowest relaxed form with none, from which its barriers would be that much lower. At the boundary a lone Al vacancy's lowest form has antisites in r²SCAN. Those weren't sought systematically beside the guest, so the pair may be only metastable, and its values don't compare with that vacancy's.", "r²SCAN": 0.24, "PBEsol": 0.45, "RPBE": 0.35}, {"member": "Σ5 (310)[001] symmetric tilt boundary", "note": "For Ta in place of Al, with one Al vacancy, at the boundary: in this narrow cell it can travel through its periodic image, by a closed row of displaced atoms or by leaving a part of itself behind, which is no lone defect's route. Such forms, and the hops whose proposed paths do so, were set aside. ", "r²SCAN": 0.19, "PBEsol": 0.18, "RPBE": 0.25}, {"member": "(211) twin boundary", "note": "At the boundary a lone Al vacancy's lowest form has antisites in r²SCAN. Those weren't sought systematically beside the guest, so the pair may be only metastable, and its values don't compare with that vacancy's.", "r²SCAN": -0.1, "PBEsol": -0.02, "RPBE": 0.0}], "agreement": {"margin": 0.05, "all methods": {"on_each_member's_sign": {"agree": 2, "disagree": 0, "too_close_to_tell": 1}, "on_each_pair's_order": {"agree": 2, "disagree": 0, "too_close_to_tell": 1}}, "PBEsol against r²SCAN": {"on_each_member's_sign": {"agree": 2, "disagree": 0, "too_close_to_tell": 1}, "on_each_pair's_order": {"agree": 2, "disagree": 0, "too_close_to_tell": 1}, "mean_difference": 0.0933, "mean_absolute_difference_as_percent_of_the_mean_size": 56.6, "mean_absolute_difference_in_changes_between_members_as_percent_of_their_mean_size": 64.7}, "RPBE against r²SCAN": {"on_each_member's_sign": {"agree": 2, "disagree": 0, "too_close_to_tell": 1}, "on_each_pair's_order": {"agree": 2, "disagree": 0, "too_close_to_tell": 1}, "mean_difference": 0.09, "mean_absolute_difference_as_percent_of_the_mean_size": 50.9, "mean_absolute_difference_in_changes_between_members_as_percent_of_their_mean_size": 14.7}}}, {"quantity": "activation energy of that mover's dilute flux in the easiest direction less the perfect crystal's, in eV (with the segregation energy counted)", "methods_and_checks": ["r²SCAN forms and saddles in the DFT code, from a learned potential's search, with the other methods as single points on those structures, scaled to their own lattices. They're at 0 K, with one defect in a small periodic cell. Each migration barrier counts from the lowest state in its own cell, so a boundary that binds the mover can have a higher one than the crystal and still carry more. A migration barrier leaves out the cost of forming the defect. Antisites weren't sought beside a guest, while one of the host's own defects stands for any small group that was found with that atom less or more. Too few measurements could be compared to pass or fail our migration barriers in conducting compounds. The mean error of r²SCAN was 1.56 eV for 3 loosely measured activation energies of guests in films of TiN (205% of their size, with all of ours too high). Such measurements disagree widely, and a film may have open gaps between its grains. "], "members": [{"member": "(112)[1-10] symmetric tilt boundary", "note": "At the boundary its lowest form is Cu on Al and an empty site of Cu, which in r²SCAN is 0.80 eV under the lowest listed one with no antisite. For Ta in place of Al, with one Al vacancy, at the boundary: its lowest form has an atom on another element's site, and might come apart. Such forms weren't sought systematically, so other cells may have one that was missed. In r²SCAN, at the relaxations' settings, it lies 0.46 eV under the lowest relaxed form with none, from which its barriers would be that much lower. At the boundary a lone Al vacancy's lowest form has antisites in r²SCAN. Those weren't sought systematically beside the guest, so the pair may be only metastable, and its values don't compare with that vacancy's.", "r²SCAN": -0.37, "PBEsol": -0.34, "RPBE": -0.35}, {"member": "Σ5 (310)[001] symmetric tilt boundary", "note": "For Ta in place of Al, with one Al vacancy, at the boundary: in this narrow cell it can travel through its periodic image, by a closed row of displaced atoms or by leaving a part of itself behind, which is no lone defect's route. Such forms, and the hops whose proposed paths do so, were set aside. ", "r²SCAN": -0.42, "PBEsol": -0.45, "RPBE": -0.41}, {"member": "(211) twin boundary", "note": "At the boundary a lone Al vacancy's lowest form has antisites in r²SCAN. Those weren't sought systematically beside the guest, so the pair may be only metastable, and its values don't compare with that vacancy's.", "r²SCAN": -0.57, "PBEsol": -0.52, "RPBE": -0.55}], "agreement": {"margin": 0.05, "all methods": {"on_each_member's_sign": {"agree": 3, "disagree": 0}, "on_each_pair's_order": {"agree": 2, "disagree": 0, "too_close_to_tell": 1}}, "PBEsol against r²SCAN": {"on_each_member's_sign": {"agree": 3, "disagree": 0}, "on_each_pair's_order": {"agree": 2, "disagree": 0, "too_close_to_tell": 1}, "mean_difference": 0.0167, "mean_absolute_difference_as_percent_of_the_mean_size": 8.1, "mean_absolute_difference_in_changes_between_members_as_percent_of_their_mean_size": 40.0}, "RPBE against r²SCAN": {"on_each_member's_sign": {"agree": 3, "disagree": 0}, "on_each_pair's_order": {"agree": 2, "disagree": 0, "too_close_to_tell": 1}, "mean_difference": 0.0167, "mean_absolute_difference_as_percent_of_the_mean_size": 3.7, "mean_absolute_difference_in_changes_between_members_as_percent_of_their_mean_size": 5.0}}}]}